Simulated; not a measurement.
{"reaction": "Ga(CH3)3 + Al(C2H5)3 → Ga(C2H5)(CH3)2 + Al(C2H5)2(CH3)", "what": "Exchange of ligands in the gas: CH3 on Ga changes places with C2H5 on the Al of Al(C2H5)3.", "about": "One reaction of two uncharged molecules in the gas. The first is a precursor for atomic layer or chemical vapour deposition, a fragment of one or the product of its earlier exchanges, and the other a co-reactant, etchant, by-product or radical that it may meet. Such reactions run where doses overlap, and are only analogues of those on a surface. The reaction was listed by rule, so the same pair may react faster in another way, and its molecules may never have been made. Each is taken as a monomer, though some, such as BH3 and many of Al's, dimerise. Formulas show which atoms are joined, and no multiple bonds.", "method": {"program": "PySCF 2.15.1, in Gaussian basis sets with density fitting. Elements beyond Kr have scalar-relativistic core potentials, and lighter ones no relativity.", "search": "The learned potential OrbMol-v2 searched each molecule's shapes, conformers and spins. It sought the path from random guesses with the bonds half made, and by drawing the free molecules together, and followed each saddle down on both sides. Isomers of one complex are taken to interconvert freely.", "structures": "The lowest few forms of each molecule and the lowest path's saddles were relaxed in ωB97X-D3(BJ), in def2-TZVP with def2-SVP on C and H. So were that path's intermediates, and the reactants' complex and the deepest one where the potential binds them by over 34 kJ/mol, in one whole spin. That functional also gave the harmonic vibrations (by finite differences), the dipoles, the Mayer bond orders and the Hirshfeld charges, whose free atoms are spherical, spin-restricted Hartree–Fock ones.", "energies": "Single points on those structures in def2-TZVPD, with no counterpoise correction. ωB97M-V is the main method, and each molecule has the spin that is lowest in it. Open shells are unrestricted, and so is a singlet saddle, pair's complex or molecule with a partly filled d shell, where ωB97X-D3(BJ) finds that lower. Those states were tested for stability only in that functional, from which the others start. The d⁰ molecules of Cr, Ru and Os were tested too, unless a doubt says otherwise, but are taken as open shells only where all four functionals prefer that by 8 kJ/mol or more, since exact exchange favours it. Other singlet molecules are restricted and untested. r²SCAN has no exact exchange, and usually puts barriers too low. Spin–orbit coupling is left out, but for the levels of free O, OH and halogen atoms, which are from separate first-order PBE0 runs in our DFT code.", "CCSD(T)": "On restricted Hartree–Fock orbitals with a frozen core, in def2-TZVPP, plus MP2's change on going to def2-QZVPP. It isn't extrapolated to a complete basis. Transition metals' outer s and p shells, and the d shells of Ga to Br and In to I, are correlated in these valence bases with no counterpoise correction, which overbinds their saddles and complexes (by up to 26 kJ/mol, or 39%, in a few tests in MP2).", "thermal_terms": "Ideal gases at 1 bar, of rigid rotors with unscaled harmonic vibrations, each in one conformer. The entropy of modes under about 100 cm⁻¹ is damped by Grimme's formula. All the methods share these terms."}, "known_errors": ["Against measurements on small molecules, ωB97M-V missed three of our five marks. Its reaction enthalpies are off by 7 kJ/mol on average (8%) in 27 cases with no transition metal, which passed, and by 20 (24%) in 14 with one, which missed. Its 16 rates of abstraction are off threefold on average, which passed. Its 12 other rates are off twentyfold, and their changes between like cases by 106%, which missed. The worst are its only two of transition metals: Ti(NMe2)4 with NH3 is ten million times too slow, for no known reason, and Fe(CO)4 with H2, which changes spin, 20,000 times too fast. Its 20 activation energies are off by 7 kJ/mol (42%), which missed. In that order CCSD(T), which lacks that Ti case, is off by 6%, 16%, elevenfold, eightfold and 21%. Four more cases have no calculated rate. Nearly all the rates are of silanes and germanes, and none is of Mo, W, Ru, Rh or Ir, nor of an exchange between centres, a silylation, an addition to an oxo or a transfer of O.", "In 47 random cases with a rate, most of them small, a separate search from other random starts gave one over ten times higher in 1 (2%), by 300,000 times, and over ten times lower in 2.", "DFT refines only the potential's lowest saddle for a stage, unless that fails. "], "molecules": {"Ga(CH3)3": {"spin": "singlet", "reacting_bonds": ["Ga–C 1.97 Å, order 1.03"], "charges_e": ["Ga +0.52"], "dipole_D": 0.0, "symmetry_number": 6}, "Al(C2H5)3": {"spin": "singlet", "reacting_bonds": ["Al–C 1.96 Å, order 1.03"], "charges_e": ["Al +0.57"], "dipole_D": 0.0, "symmetry_number": 3}, "Ga(C2H5)(CH3)2": {"spin": "singlet", "reacting_bonds": ["Ga–C 1.98 Å, order 0.99"], "charges_e": ["Ga +0.51"], "dipole_D": 0.08, "symmetry_number": 1}, "Al(C2H5)2(CH3)": {"spin": "singlet", "reacting_bonds": ["Al–C 1.96 Å, order 1.08"], "charges_e": ["Al +0.58"], "dipole_D": 0.1, "symmetry_number": 1}}, "reaction_enthalpy_at_298_K_kJ_mol": {"ωB97M-V": -3.6, "PW6B95-D3(BJ)": -3.3, "PBE0-D3(BJ)": -3.3, "r²SCAN-D4": -4.2, "CCSD(T)": -5.0, "range": "1.7 kJ/mol, of values near zero", "signs": "agree"}, "of_which_zero_point_kJ_mol": -0.2, "reaction_entropy_at_298_K_J_mol_K": 22.7, "ωB97M-V_reaction_free_energy_at_1_bar_kJ_mol": {"100 °C": -12.1, "200 °C": -14.6, "300 °C": -17.0, "400 °C": -19.5}, "paths": [{"whole_spin": "singlet", "tries": 100, "path": "The lowest found, which DFT didn't confirm whole, so it has no rate. A lower one may exist.", "stages": [{"no_saddle_in_DFT": "On the potential the free reactants can fall together into an intermediate with both the old and the new bonds with no barrier. ωB97X-D3(BJ) single points at 21 places on that approach, from +8 to -91 kJ/mol over those molecules in their lowest spins, rise by 14 kJ/mol, so there may be a barrier of up to about that, but a search from their top found no saddle of this reaction."}, {"no_barrier": "On the potential the free products can fall together into an intermediate with both the old and the new bonds with no barrier. ωB97X-D3(BJ) single points at 20 places on that approach, from +5 to -92 kJ/mol over those molecules in their lowest spins, show none over 4 kJ/mol, though one between two of them wouldn't show, and that functional and basis tend to bind more than ωB97M-V does."}], "lowest_complexes_found": [{"what": "the products' complex", "enthalpy_over_the_free_reactants_at_298_K_kJ_mol": {"ωB97M-V": -66.6, "PW6B95-D3(BJ)": -69.4, "PBE0-D3(BJ)": -72.9, "r²SCAN-D4": -76.6, "range": "10.0 kJ/mol, 14% of their mean size", "signs": "agree"}, "entropy_at_298_K_J_mol_K": -203.0, "parting": ["Ga–C 2.18 Å, order 0.55", "Al–C 3.65 Å, order 0.00"], "forming": ["Ga–C 1.98 Å, order 1.06", "Al–C 2.13 Å, order 0.61"], "other_bonds_between_the_two": ["Ga–Al 2.54 Å, order 0.24", "C–Al 2.13 Å, order 0.63"], "charge_on_the_first_reactants_atoms_e": 0.13}, {"what": "an intermediate with both the old and the new bonds", "enthalpy_over_the_free_reactants_at_298_K_kJ_mol": {"ωB97M-V": -64.7, "PW6B95-D3(BJ)": -67.5, "PBE0-D3(BJ)": -70.3, "r²SCAN-D4": -74.2, "range": "9.5 kJ/mol, 14% of their mean size", "signs": "agree"}, "entropy_at_298_K_J_mol_K": -207.7, "parting": ["Ga–C 2.20 Å, order 0.51", "Al–C 2.16 Å, order 0.54"], "forming": ["Ga–C 2.17 Å, order 0.51", "Al–C 2.12 Å, order 0.66"], "other_bonds_between_the_two": ["Ga–Al 2.53 Å, order 0.23"], "charge_on_the_first_reactants_atoms_e": 0.02}]}], "run_times": ["search over shapes, conformers and spins, with the learned potential OrbMol-v2, 4 runs (13 to 22 atoms): 19 to 98 s each on 4 vCPUs (AMD EPYC, Intel Xeon).", "ωB97X-D3(BJ) relaxations and vibrations, and single points in four functionals, in PySCF (13 atoms): 341 s on 4 vCPUs (Intel Xeon).", "ωB97X-D3(BJ) relaxations and vibrations, and single points in four functionals, in PySCF, 3 runs (16 to 22 atoms): 351 to 856 s each on 8 vCPUs (AMD EPYC, Intel Xeon).", "search for a reaction's path, with the learned potential OrbMol-v2 (35 atoms): 1,829 s on 16 vCPUs (AMD EPYC).", "ωB97X-D3(BJ) single points along a path, and a saddle search from its top, in PySCF (35 atoms): 13,997 s on 16 vCPUs (AMD EPYC).", "ωB97X-D3(BJ) single points along a path, in PySCF (35 atoms): 484 s on 16 vCPUs (AMD EPYC).", "ωB97X-D3(BJ) relaxation of a complex, its vibrations, and single points in four functionals, in PySCF, 3 runs (35 atoms): 3,467 to 4,618 s each on 16 vCPUs (AMD EPYC, Intel Xeon).", "CCSD(T) in a triple-zeta basis, and MP2 in that and a quadruple-zeta one, in PySCF (13 atoms): 567 s on 8 vCPUs (Intel Xeon).", "CCSD(T) in a triple-zeta basis, and MP2 in that and a quadruple-zeta one, in PySCF (22 atoms): 1,993 s on 32 vCPUs (AMD EPYC).", "CCSD(T) in a triple-zeta basis, and MP2 in that and a quadruple-zeta one, in PySCF, 2 runs (16 to 19 atoms): 1,129 to 1,734 s each on 16 vCPUs (AMD EPYC)."]}